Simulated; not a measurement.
{"material": "Pm-3m CuAu₃(100) on P4₁2₁2 TeO₂(100)", "family": "metals on semiconductors and insulators", "design": {"substrate": "TeO2", "film": "CuAu3", "fit": 1}, "method": "One abrupt interface between two stoichiometric slabs in vacuum, at 0 K, with the film strained to the substrate. Indices are on the axes of each space group's standard setting. Each crystal was relaxed beforehand in r²SCAN+rVV10 in VASP. The learned potential PET-MAD ranked its faces and endings, and with D3 chose the arrangement, and but for magnetic metals and some other magnets set the film's thinning and inner displacements and each slab's far face, which DFT holds as they are. r²SCAN+rVV10 in our DFT code (PAW, 480 eV, dipole correction) relaxed up to 6 Å on each side of the interface, and the same atoms of each slab alone, for up to three pairs of endings. The values are those of the pair with the highest work of separation less the cost of its two cuts, which is the potential's less what the bare slabs gain in DFT. Band edges are those of the unstrained bulk crystals in HSE06, plus any spin–orbit shift from r²SCAN in VASP, lined up by the atoms' potentials in each slab's middle, and followed to the interface along any field there.", "check_against_measurements": {"summary": "The barriers were compared with published measurements on 249 pairs, whatever face was measured and with a pair's two barriers related by its measured gap, and were 0.45 eV off for electrons and 0.53 for holes (root mean square), with the largest misses on wide gaps. Their differences between two substrates under one metal beat predicting none, though for electrons only narrowly without the gaps of over 5 eV, but those between two metals on one substrate didn't: they were 0.44 eV off against 0.38, though 70% of those measured at 0.2 eV or more had the right sign. The works were compared with those of 62 pairs, mostly from liquid drops on ceramics or glass and then raised by 28% (the median by which the solid metals' calculated surface energies exceed their liquids' measured surface tensions), and were 0.76 J/m² too high on average, most of all on nitrides, SiC and diamond, and their differences were worse than predicting none (1.04 against 0.54 J/m²). The dipole is unchecked. Where two metals' barriers were calculated to differ by 0.65 eV or more, the measured difference was typically a third of that, so a ranking of metals is the calculation's, and may not hold in real contacts. The 25 electron barriers that were calculated at 0.6 eV or less, with 1.5 eV or more for holes, were 0.5 eV too low on average. About a fifth of the library was added after this comparison: most of its magnets, ordered alloys and semimetals, every crystal of over 24 atoms, and those with Pr, Nd or a noble gas. Eleven electron barriers with those metals, seven of them Cr's, were then 0.77 eV off, or 0.43 without Cr on BN, which was 2.2 eV too low. Three more were stopped unfinished.", "properties": {"electron barrier": {"bar": "missed, with an error in a change of substrate of 0.63 eV, against a bar of 0.40 and 1.31 for predicting no change", "least_change_taken_as_resolved": "0.65 eV"}, "hole barrier": {"bar": "missed, with an error in a change of substrate of 0.80 eV, against a bar of 0.40 and 1.71 for predicting no change", "least_change_taken_as_resolved": "0.8 eV"}}, "failed": {"a barrier's change between two metals on one substrate": "an error of 0.44 eV, against a bar of 0.40 and 0.38 for predicting no change", "work of separation": "an error in a change of 1.04 J/m², against a bar of 0.45 and 0.54 for predicting no change"}}, "known_limit": "An outer plane is only partly filled on TeO₂(100) (which keeps Te of a plane of Te₂). Such a face's bare levels may be far from a real surface's, and so may the line-up where the crystals hardly bond. Against measurements of liquid metals on crystals with a gap, this method's works of separation did worse than predicting no change. They are those of ideal, clean faces, and can be many times the measured ones, above all on diamond, SiC and nitrides.", "warnings": ["Nothing tests whether the two crystals would react, or whether this interface could be grown. Other faces, endings or oxygen contents can give very different values."], "caution": "Some of these results are doubtful; see the notes after them.", "substrate": {"formula": "TeO2", "space_group": "P4_12_12", "lattice_lengths_A": [4.776, 4.776, 7.6], "face": "(100)", "cells_in_the_ending": 1, "outer_planes_before_relaxing": "Te, O at 0.5 Å, O₂ at 1.1 Å, O at 1.6 Å", "hse06_gap_eV": 4.13, "r2scan_rvv10_gap_without_spin_orbit_coupling_eV": 3.46, "spin_orbit_coupling_included": true, "bare_ionisation_energy_eV": 6.53, "bare_electron_affinity_eV": 2.41}, "film": {"formula": "CuAu3", "space_group": "Pm-3m", "lattice_lengths_A": [3.999, 3.999, 3.999], "face": "(100)", "cells_in_the_ending": 1, "outer_planes_before_relaxing": "CuAu, Au₂ at 2.0 Å", "note": "The lattice lengths are the unstrained crystal's, and the bare levels the strained film's.", "bare_work_function_eV": 4.98}, "fit": "7 cells of CuAu₃(100) on 3 of TeO₂(100), with [012] along [011], in 108.9 Å² and 228 atoms; the film is strained by +1.1% and −3.8% in the plane and +2.3% along its normal", "values": {"electron_barrier_eV": 1.84, "hole_barrier_eV": 2.28, "work_of_separation_J_per_m2": 0.79, "shortest_distance_across_A": 1.92, "interface_dipole_eV": 0.73}, "standard_errors": {}, "definitions": {"electron_barrier_eV": "The substrate's conduction edge less the Fermi level.", "hole_barrier_eV": "The Fermi level less the substrate's valence edge.", "work_of_separation_J_per_m2": "The energy to part the interface into two relaxed slabs, with the film still strained.", "shortest_distance_across_A": "The shortest distance between an atom of the substrate and one of the film.", "interface_dipole_eV": "How far joining raises the film's levels against the substrate's, from where a common vacuum level puts them."}, "search": ["the learned potential PET-MAD, with D3's dispersion, relaxed 32 placings of 2 pairs of endings, and has a work of separation of 0.88 J/m² for this one", "TeO₂ ends, before relaxing and in one cell of its face, in Te, O at 0.5 Å, O₂ at 1.1 Å, O at 1.6 Å", "CuAu₃ ends, before relaxing and in one cell of its face, in CuAu, Au₂ at 2.0 Å"], "other_endings": ["in the same DFT with CuAu₃ ending in Au₂, CuAu at 2.0 Å, which ranks 0.39 J/m² behind: electron barrier 2.07 eV, hole barrier 2.06 eV, dipole +0.60 eV and work of separation 0.41 J/m² (its joined cell's furthest atom, of O, moved 0.69 Å)"], "bonding": "shortest distance across 1.92 Å (Cu–O, the film's atom first); contacts within 1.17 times their covalent radii and 0.7 Å of both atoms' shortest: Cu–O 3.7 per nm² at 1.92–2.03 Å, Cu–Te 1.8 per nm² at 2.57–2.74 Å, Au–Te 4.6 per nm² at 2.75–3.12 Å", "structure": {"cell_A": [[4.776, 7.6, 0.0], [-9.552, 7.6, 0.0], [0.0, 0.0, 44.8]], "symbols": "Te O O O O Te Te O O O O Te Te O O O O Te Te O O O O Te Te O O O O Te Te O O O O Te Te O O O O Te Te O O O O Te Te O O O O Te Te O O O O Te Te O O O O Te Te O O O O Te Te O O O O Te Te O O O O Te Te O O O O Te Te O O O O Te Te O O O O Te Te O O O O Te Te O O O O Te Te O O O O Te Te O O O O Te Te O O O O Te Te O O O O Te Te O O O O Te Au Au Cu Au Au Au Cu Au Au Au Cu Au Au Au Cu Au Au Au Cu Au Au Au Cu Au Au Au Cu Au Au Au Cu Au Au Au Cu Au Au Au Cu Au Au Au Cu Au Au Au Cu Au Au Au Cu Au Au Au Cu Au Au Au Cu Au Au Au Cu Au Au Au Cu Au Au Au Cu Au Au Au Cu Au Au Au Cu Au Au Au Cu Au", "substrate_atoms": 144, "positions_from_the_learned_potential_A": [[-0.1, 7.51, 7.02], [-6.37, 6.4, 7.19], [-3.12, 11.74, 7.99], [-0.72, 9.11, 7.75], [-8.67, 6.99, 8.57], [-2.53, 13.15, 8.97], [-2.3, 9.63, 9.22], [-1.15, 11.01, 9.81], [-4.05, 12.85, 10.41], [-1.66, 8.18, 10.31], [-3.53, 10.01, 10.87], [-4.66, 11.42, 11.47], [-0.13, 7.61, 11.64], [-6.03, 6.19, 12.19], [-3.04, 11.89, 12.74], [-0.66, 9.01, 12.81], [-8.4, 7.11, 13.31], [-2.5, 13.3, 13.86], [-2.28, 9.5, 14.08], [-1.16, 10.91, 14.62], [-4.12, 12.81, 15.12], [-1.73, 8.09, 15.2], [-3.54, 9.99, 15.7], [-4.67, 11.4, 16.25], [-0.11, 7.6, 16.47], [-6.01, 6.19, 17.01], [-3.04, 11.89, 17.51], [-0.66, 9.01, 17.59], [-8.4, 7.11, 18.09], [-2.5, 13.3, 18.63], [-2.28, 9.5, 18.85], [-1.16, 10.91, 19.4], [-4.12, 12.81, 19.9], [-1.73, 8.09, 19.98], [-3.52, 9.97, 20.53], [-4.64, 11.4, 21.07], [-0.13, 7.62, 21.27], [-5.89, 6.16, 21.86], [-3.0, 11.94, 22.3], [-0.75, 8.99, 22.44], [-8.25, 7.24, 22.78], [-7.25, 5.78, 23.43], [-2.14, 9.44, 23.87], [-0.82, 10.85, 24.21], [-4.23, 12.98, 24.59], [-1.62, 8.05, 24.98], [-3.11, 10.45, 25.76], [-4.66, 11.62, 25.84], [-4.88, 7.51, 7.02], [3.18, 6.4, 7.19], [1.65, 4.14, 7.99], [-5.49, 9.11, 7.75], [0.88, 6.99, 8.57], [2.24, 5.55, 8.97], [-7.08, 9.63, 9.22], [-5.93, 11.01, 9.81], [0.72, 5.25, 10.41], [-6.43, 8.18, 10.31], [1.24, 2.41, 10.87], [0.12, 3.82, 11.47], [-4.91, 7.61, 11.64], [3.52, 6.19, 12.19], [1.73, 4.29, 12.74], [-5.43, 9.01, 12.81], [1.16, 7.11, 13.31], [2.28, 5.7, 13.86], [-7.05, 9.5, 14.08], [-5.93, 10.91, 14.62], [0.66, 5.21, 15.12], [-6.51, 8.09, 15.2], [1.23, 2.39, 15.7], [0.11, 3.8, 16.25], [-4.88, 7.6, 16.47], [3.54, 6.19, 17.01], [1.73, 4.29, 17.51], [-5.43, 9.01, 17.59], [1.16, 7.11, 18.09], [2.28, 5.7, 18.63], [-7.05, 9.5, 18.85], [-5.93, 10.91, 19.4], [0.66, 5.21, 19.9], [-6.51, 8.09, 19.98], [1.26, 2.39, 20.53], [0.11, 3.81, 21.06], [-4.85, 7.62, 21.22], [3.64, 6.1, 21.79], [1.73, 4.36, 22.36], [-5.45, 9.0, 22.37], [1.35, 7.31, 22.81], [2.32, 5.81, 23.41], [-6.92, 9.44, 23.76], [-5.56, 10.73, 24.25], [0.63, 5.47, 24.66], [-6.47, 8.03, 24.88], [1.52, 2.73, 25.44], [0.01, 3.89, 25.49], [4.68, 7.51, 7.02], [-1.59, 6.4, 7.19], [-3.12, 4.14, 7.99], [-0.72, 1.51, 7.75], [-3.89, 6.99, 8.57], [-2.53, 5.55, 8.97], [-2.3, 2.03, 9.22], [-1.15, 3.41, 9.81], [-4.05, 5.25, 10.41], [3.12, 8.18, 10.31], [1.24, 10.01, 10.87], [-4.66, 3.82, 11.47], [4.64, 7.61, 11.64], [-1.26, 6.19, 12.19], [-3.04, 4.29, 12.74], [-0.66, 1.41, 12.81], [-3.62, 7.11, 13.31], [-2.5, 5.7, 13.86], [-2.28, 1.9, 14.08], [-1.16, 3.31, 14.62], [-4.12, 5.21, 15.12], [3.04, 8.09, 15.2], [1.23, 9.99, 15.7], [-4.67, 3.8, 16.25], [4.67, 7.6, 16.47], [-1.23, 6.19, 17.01], [-3.04, 4.29, 17.51], [-0.66, 1.41, 17.59], [-3.62, 7.11, 18.09], [-2.5, 5.7, 18.63], [-2.28, 1.9, 18.85], [-1.16, 3.31, 19.4], [-4.12, 5.21, 19.9], [3.04, 8.09, 19.98], [1.25, 9.98, 20.53], [-4.66, 3.82, 21.06], [4.68, 7.58, 21.22], [-1.09, 6.14, 21.9], [-3.07, 4.38, 22.3], [-0.75, 1.27, 22.41], [-3.4, 7.34, 22.73], [-2.61, 5.79, 23.5], [-2.24, 2.01, 23.67], [-0.75, 3.32, 23.79], [-4.38, 5.62, 24.47], [3.05, 8.52, 25.09], [-2.9, 3.45, 25.13], [-4.59, 4.12, 25.72], [-0.62, 8.68, 37.78], [-3.34, 9.22, 37.74], [-2.32, 7.6, 35.76], [-1.64, 10.31, 35.73], [-0.62, 8.68, 33.7], [-3.35, 9.23, 33.7], [-2.38, 7.63, 31.69], [-1.63, 10.34, 31.64], [-0.91, 8.62, 29.54], [-3.6, 9.37, 29.75], [-1.51, 7.63, 26.93], [0.34, 9.52, 27.29], [-2.66, 11.94, 37.78], [-5.39, 12.48, 37.74], [-4.37, 10.86, 35.76], [-3.69, 13.57, 35.73], [-2.67, 11.94, 33.7], [-5.4, 12.48, 33.7], [-4.34, 10.89, 31.75], [-3.61, 13.51, 31.63], [-2.48, 11.89, 29.46], [-5.26, 12.25, 29.62], [-2.29, 9.95, 27.54], [-3.52, 13.5, 27.55], [-4.03, 6.51, 37.78], [-6.76, 7.05, 37.74], [-5.73, 5.43, 35.76], [-5.05, 8.14, 35.73], [-4.03, 6.51, 33.7], [-6.76, 7.06, 33.7], [-5.72, 5.41, 31.66], [-5.21, 8.22, 31.66], [-4.07, 6.5, 29.86], [-6.77, 7.21, 29.55], [-5.59, 5.64, 27.73], [-4.1, 7.88, 27.42], [-9.48, 7.6, 37.78], [2.11, 8.14, 37.74], [3.14, 6.52, 35.76], [-0.96, 1.62, 35.73], [-9.49, 7.6, 33.7], [2.11, 8.14, 33.7], [3.16, 6.52, 31.7], [-1.04, 1.76, 31.59], [-4.77, 15.16, 29.81], [2.03, 8.21, 29.57], [3.53, 6.66, 27.77], [0.57, 1.05, 27.36], [-6.07, 9.77, 37.78], [0.75, 2.71, 37.74], [-7.78, 8.69, 35.76], [-7.1, 11.4, 35.73], [-6.08, 9.77, 33.7], [0.74, 2.71, 33.7], [-7.87, 8.67, 31.66], [-7.01, 11.26, 31.61], [-6.09, 9.7, 28.56], [0.86, 2.71, 29.57], [-6.6, 7.78, 26.8], [2.4, 4.37, 27.42], [-1.98, 3.25, 37.78], [-4.71, 3.79, 37.74], [1.09, 9.77, 35.76], [-3.01, 4.88, 35.73], [-1.99, 3.25, 33.7], [-4.72, 3.8, 33.7], [1.05, 9.76, 31.6], [-2.98, 4.74, 31.65], [-1.93, 3.15, 29.12], [-4.6, 3.72, 29.52], [2.81, 8.87, 27.0], [-2.8, 5.4, 27.57], [1.43, 5.42, 37.78], [-1.3, 5.97, 37.74], [-0.28, 4.34, 35.76], [0.4, 7.05, 35.73], [1.42, 5.43, 33.7], [-1.31, 5.97, 33.7], [-0.2, 4.33, 31.68], [0.41, 7.14, 31.67], [1.55, 5.46, 29.81], [-1.28, 5.94, 29.81], [-0.21, 4.6, 27.92], [0.95, 6.83, 27.33]], "relaxed_positions_A": [[-0.1, 7.51, 7.02], [-6.37, 6.4, 7.19], [-3.12, 11.74, 7.99], [-0.72, 9.11, 7.75], [-8.67, 6.99, 8.57], [-2.53, 13.15, 8.97], [-2.3, 9.63, 9.22], [-1.15, 11.01, 9.81], [-4.05, 12.85, 10.41], [-1.66, 8.18, 10.31], [-3.53, 10.01, 10.87], [-4.66, 11.42, 11.47], [-0.13, 7.61, 11.64], [-6.03, 6.19, 12.19], [-3.04, 11.89, 12.74], [-0.66, 9.01, 12.81], [-8.4, 7.11, 13.31], [-2.5, 13.3, 13.86], [-2.28, 9.5, 14.08], [-1.16, 10.91, 14.62], [-4.12, 12.81, 15.12], [-1.73, 8.09, 15.2], [-3.54, 9.99, 15.7], [-4.67, 11.4, 16.25], [-0.11, 7.6, 16.47], [-6.01, 6.19, 17.01], [-3.04, 11.89, 17.51], [-0.66, 9.01, 17.59], [-8.4, 7.11, 18.09], [-2.5, 13.3, 18.63], [-2.28, 9.5, 18.85], [-1.16, 10.91, 19.4], [-4.12, 12.81, 19.9], [-1.73, 8.09, 19.98], [-3.53, 9.97, 20.5], [-4.63, 11.41, 21.06], [-0.13, 7.6, 21.26], [-5.88, 6.17, 21.86], [-2.99, 11.93, 22.26], [-0.77, 8.97, 22.43], [-8.26, 7.21, 22.75], [-7.27, 5.76, 23.41], [-2.14, 9.43, 23.85], [-0.83, 10.81, 24.2], [-4.24, 12.95, 24.52], [-1.67, 8.05, 24.97], [-3.14, 10.48, 25.76], [-4.66, 11.65, 25.83], [-4.88, 7.51, 7.02], [3.18, 6.4, 7.19], [1.65, 4.14, 7.99], [-5.49, 9.11, 7.75], [0.88, 6.99, 8.57], [2.24, 5.55, 8.97], [-7.08, 9.63, 9.22], [-5.93, 11.01, 9.81], [0.72, 5.25, 10.41], [-6.43, 8.18, 10.31], [1.24, 2.41, 10.87], [0.12, 3.82, 11.47], [-4.91, 7.61, 11.64], [3.52, 6.19, 12.19], [1.73, 4.29, 12.74], [-5.43, 9.01, 12.81], [1.16, 7.11, 13.31], [2.28, 5.7, 13.86], [-7.05, 9.5, 14.08], [-5.93, 10.91, 14.62], [0.66, 5.21, 15.12], [-6.51, 8.09, 15.2], [1.23, 2.39, 15.7], [0.11, 3.8, 16.25], [-4.88, 7.6, 16.47], [3.54, 6.19, 17.01], [1.73, 4.29, 17.51], [-5.43, 9.01, 17.59], [1.16, 7.11, 18.09], [2.28, 5.7, 18.63], [-7.05, 9.5, 18.85], [-5.93, 10.91, 19.4], [0.66, 5.21, 19.9], [-6.51, 8.09, 19.98], [1.24, 2.38, 20.51], [0.12, 3.81, 21.04], [-4.85, 7.62, 21.22], [3.63, 6.12, 21.79], [1.75, 4.35, 22.32], [-5.44, 8.99, 22.38], [1.34, 7.28, 22.82], [2.32, 5.79, 23.39], [-6.93, 9.43, 23.74], [-5.64, 10.76, 24.27], [0.66, 5.4, 24.64], [-6.46, 8.03, 24.87], [1.39, 2.6, 25.39], [-0.02, 3.86, 25.45], [4.68, 7.51, 7.02], [-1.59, 6.4, 7.19], [-3.12, 4.14, 7.99], [-0.72, 1.51, 7.75], [-3.89, 6.99, 8.57], [-2.53, 5.55, 8.97], [-2.3, 2.03, 9.22], [-1.15, 3.41, 9.81], [-4.05, 5.25, 10.41], [3.12, 8.18, 10.31], [1.24, 10.01, 10.87], [-4.66, 3.82, 11.47], [4.64, 7.61, 11.64], [-1.26, 6.19, 12.19], [-3.04, 4.29, 12.74], [-0.66, 1.41, 12.81], [-3.62, 7.11, 13.31], [-2.5, 5.7, 13.86], [-2.28, 1.9, 14.08], [-1.16, 3.31, 14.62], [-4.12, 5.21, 15.12], [3.04, 8.09, 15.2], [1.23, 9.99, 15.7], [-4.67, 3.8, 16.25], [4.67, 7.6, 16.47], [-1.23, 6.19, 17.01], [-3.04, 4.29, 17.51], [-0.66, 1.41, 17.59], [-3.62, 7.11, 18.09], [-2.5, 5.7, 18.63], [-2.28, 1.9, 18.85], [-1.16, 3.31, 19.4], [-4.12, 5.21, 19.9], [3.04, 8.09, 19.98], [1.24, 9.99, 20.52], [-4.66, 3.82, 21.05], [4.68, 7.6, 21.21], [-1.1, 6.13, 21.88], [-3.06, 4.38, 22.28], [-0.75, 1.29, 22.4], [-3.41, 7.32, 22.72], [-2.61, 5.78, 23.47], [-2.25, 1.98, 23.65], [-0.82, 3.33, 23.76], [-4.36, 5.56, 24.44], [3.1, 8.51, 25.05], [-2.94, 3.36, 25.17], [-4.61, 4.11, 25.73], [-0.62, 8.69, 37.78], [-3.35, 9.24, 37.74], [-2.33, 7.61, 35.76], [-1.65, 10.32, 35.73], [-0.63, 8.69, 33.7], [-3.36, 9.24, 33.7], [-2.38, 7.64, 31.71], [-1.64, 10.34, 31.62], [-1.01, 8.59, 29.55], [-3.66, 9.45, 29.74], [-1.49, 7.66, 26.9], [0.34, 9.53, 27.4], [-2.67, 11.95, 37.78], [-5.4, 12.49, 37.74], [-4.38, 10.87, 35.76], [-3.69, 13.58, 35.73], [-2.68, 11.95, 33.7], [-5.4, 12.5, 33.7], [-4.36, 10.9, 31.78], [-3.63, 13.52, 31.63], [-2.45, 11.92, 29.44], [-5.25, 12.24, 29.6], [-2.3, 9.99, 27.54], [-3.48, 13.52, 27.52], [-4.03, 6.52, 37.78], [-6.76, 7.06, 37.74], [-5.74, 5.44, 35.76], [-5.06, 8.15, 35.73], [-4.04, 6.52, 33.7], [-6.77, 7.07, 33.7], [-5.74, 5.42, 31.64], [-5.21, 8.23, 31.67], [-4.05, 6.54, 29.87], [-6.77, 7.19, 29.57], [-5.55, 5.68, 27.78], [-4.09, 7.94, 27.44], [-9.49, 7.61, 37.78], [2.11, 8.15, 37.74], [3.13, 6.53, 35.76], [-0.97, 1.64, 35.73], [-9.5, 7.61, 33.7], [2.1, 8.15, 33.7], [3.15, 6.52, 31.71], [-1.05, 1.78, 31.58], [-4.79, 15.17, 29.8], [2.01, 8.24, 29.55], [3.56, 6.62, 27.76], [0.59, 1.06, 27.38], [-6.08, 9.78, 37.78], [0.74, 2.72, 37.74], [-7.79, 8.7, 35.76], [-7.11, 11.41, 35.73], [-6.09, 9.78, 33.7], [0.74, 2.73, 33.7], [-7.89, 8.68, 31.66], [-7.02, 11.27, 31.6], [-6.16, 9.68, 28.56], [0.78, 2.76, 29.59], [-6.56, 7.78, 26.77], [2.33, 4.34, 27.44], [-1.98, 3.26, 37.78], [-4.71, 3.81, 37.74], [1.08, 9.78, 35.76], [-3.01, 4.89, 35.73], [-1.99, 3.27, 33.7], [-4.72, 3.81, 33.7], [1.05, 9.76, 31.66], [-2.99, 4.75, 31.67], [-1.95, 3.13, 28.9], [-4.57, 3.71, 29.58], [2.8, 8.86, 26.94], [-2.83, 5.44, 27.53], [1.43, 5.44, 37.78], [-1.3, 5.98, 37.74], [-0.28, 4.36, 35.76], [0.4, 7.07, 35.73], [1.42, 5.44, 33.7], [-1.31, 5.98, 33.7], [-0.18, 4.34, 31.7], [0.39, 7.17, 31.65], [1.54, 5.5, 29.8], [-1.3, 5.88, 29.83], [-0.23, 4.71, 27.87], [1.01, 6.86, 27.25]], "largest_force_eV_per_A": 0.036}, "notes_on_the_results": {"warnings": ["The joined cell has rearranged, moving an atom of Cu in CuAu₃ by 2.3 Å, and another search could end elsewhere."]}, "run_times": ["structure search with the learned potential PET-MAD and D3 (228 atoms): 1,229 s on 16 vCPUs (AMD EPYC).", "r²SCAN+rVV10 potentials and edges of a bulk crystal in our DFT code (12 atoms): 5 s on 16 vCPUs (AMD EPYC).", "HSE06 band edges of a bulk crystal in our DFT code (12 atoms): 10 s on 16 vCPUs (AMD EPYC).", "r²SCAN+rVV10 relaxation of a slab in our DFT code, 5 runs (84 to 228 atoms): 79 to 2,270 s each on 16 vCPUs (AMD EPYC, Intel Xeon).", "r²SCAN+rVV10 single point of a slab in our DFT code, 2 runs (228 atoms): 503 to 755 s each on 60 vCPUs (AMD EPYC).", "r²SCAN+rVV10 single point of a slab in our DFT code, 3 runs (84 to 144 atoms): 99 to 242 s each on 16 vCPUs (AMD EPYC, Intel Xeon)."]}